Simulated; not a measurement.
{"formula": "Fr2Pt3Te4", "space_group": "Fmmm", "property": "electric field gradients and quadrupole couplings", "method": {"name": "r²SCAN+rVV10", "program": "dft", "known_error": "In our tests on 74 crystals, 83 quadrupole couplings of various elements lay typically 10% from the measured ones, and within 25% four times in five, though small ones can be far off."}, "notes": ["The gradients are for atoms at rest. Vzz is the tensor's principal value of largest size. A site's number counts its element's sites in the structure's order.", "Spin–orbit coupling is left out, which can move the gradients at and beside Pt and Te. In our tests it moved some heavy elements' by next to nothing, and Bi's in Bi₂Se₃ by over half.", "We haven't compared a gradient at Fr with measurement, so the known error doesn't cover it.", "The remaining notes are on the crystal's structure and ground state.", "Nearly all the compounds of Fr from which the hull is built are copies of like elements' compounds, so a missing competing phase is likelier than usual.", "The gap in r²SCAN+rVV10 is typically 20 to 30% too narrow, by our tests."], "caution": "Some of these results are doubtful; see the notes after them.", "structure": {"cell": {"a": 6.99, "b": 12.182, "c": 14.314}, "sites": [["Fr", "8i", 0, 0, 0.3601], ["Pt", "4a", 0, 0, 0], ["Pt", "8e", 0.25, 0.25, 0], ["Te", "16m", 0, 0.1664, 0.1175]], "relaxed_in": "r²SCAN+rVV10", "starting_structure": "a guess, made by putting other elements into another crystal's structure, with its cell estimated from like compounds, by learned potentials and a fit to DFT's volumes"}, "values": {"sites": {"Fr": {"Vzz_1e21_V_per_m2": 12.4, "asymmetry": 0.86, "Vzz_axis": "along c"}, "Pt1": {"Vzz_1e21_V_per_m2": null}, "Pt2": {"Vzz_1e21_V_per_m2": null}, "Te": {"Vzz_1e21_V_per_m2": -7.37, "asymmetry": 0.15}}}, "ground_state": {"method": "r²SCAN+rVV10", "program": "dft", "energy_above_hull_meV_per_atom": 3, "magnetic_order": "none"}, "notes_on_the_results": {"notes": ["In 10²¹ V/m², Vzz comes out as +10.9 (asymmetry 0.52) at Pt1 and +7.76 (asymmetry 0.59) at Pt2. That isn't given as a value, since it's what is left of large parts that cancel, on which our codes have disagreed.", "Where the asymmetry is near 1, Vzz's sign and axis say little."]}, "run_times": {"this_property": ["r²SCAN+rVV10 single point with electric field gradients (9 atoms, 160 k-points): 18 s on 4 vCPUs (AMD EPYC)."]}}